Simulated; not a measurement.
{"material": "I4₁md NbAs(001) on P-3m1 SrMg₂Bi₂(0001)", "family": "metals on semiconductors and insulators", "design": {"substrate": "SrMg2Bi2", "film": "NbAs", "fit": 1}, "method": "One abrupt interface between two stoichiometric slabs in vacuum, at 0 K, with the film strained to the substrate. The bulk runs that line the slabs up are on that build too, but HSE06's edges are from an earlier one, and keep the places that they have there against the middle of r²SCAN+rVV10's gap. Indices are on the axes of each space group's standard setting. Each crystal was relaxed beforehand in r²SCAN+rVV10 in VASP. The learned potential PET-MAD ranked its faces and endings, and with D3 chose the arrangement, and but for magnetic metals and some other magnets set the film's thinning and inner displacements and each slab's far face, which DFT holds as they are. On earlier builds of our DFT code (PAW, 480 eV, dipole correction), r²SCAN+rVV10 first relaxed up to 6 Å on each side of the interface, and the same atoms of each slab alone, for up to three pairs of endings. The reported pair is the one that then had the highest work of separation less the cost of its two cuts, which is the potential's less what the bare slabs gain in DFT. The (001) of NbAs is cut with its metal outermost. Wherever its bare slab's outer plane isn't yet wholly of As, the method starts that slab again with its outer bilayer slid and turned over, so that each Nb lies over an atom of As in the next bilayer, and each As over one of Nb. The film is then joined to the substrate again. PET-MAD, with D3, tries 48 placings of the two relaxed slabs as rigid bodies, and r²SCAN+rVV10 relaxes the best. That cell ends 0.59 J/m² below the first, so it's reported, and its positions from the learned potential are that placing's. In the reported joined cell, NbAs's outer plane is wholly of As. The other bare slab is the search's own, and may not be its lowest. Band edges are those of the unstrained bulk crystals in HSE06, plus any spin–orbit shift, lined up by the atoms' potentials in each slab's middle, and followed to the interface along any field there. The spin–orbit shifts of SrMg₂Bi₂ are HSE06's own, on that build. They're how far the whole zone's edges move, against the mean potential, when the coupling is turned on.", "check_against_measurements": {"summary": "The barriers were compared with published measurements on 249 pairs, whatever face was measured and with a pair's two barriers related by its measured gap, and were 0.45 eV off for electrons and 0.53 for holes (root mean square), with the largest misses on wide gaps. Their differences between two substrates under one metal beat predicting none, though for electrons only narrowly without the gaps of over 5 eV, but those between two metals on one substrate didn't: they were 0.44 eV off against 0.38, though 70% of those measured at 0.2 eV or more had the right sign. The works were compared with those of 62 pairs, mostly from liquid drops on ceramics or glass and then raised by 28% (the median by which the solid metals' calculated surface energies exceed their liquids' measured surface tensions), and were 0.76 J/m² too high on average, most of all on nitrides, SiC and diamond, and their differences were worse than predicting none (1.04 against 0.54 J/m²). The dipole is unchecked. Where two metals' barriers were calculated to differ by 0.65 eV or more, the measured difference was typically a third of that, so a ranking of metals is the calculation's, and may not hold in real contacts. The 25 electron barriers that were calculated at 0.6 eV or less, with 1.5 eV or more for holes, were 0.5 eV too low on average. About a fifth of the library was added after this comparison: most of its magnets, ordered alloys and semimetals, every crystal of over 24 atoms, and those with Pr, Nd or a noble gas. Eleven electron barriers with those metals, seven of them Cr's, were then 0.77 eV off, or 0.43 without Cr on BN, which was 2.2 eV too low. Three more were stopped unfinished.", "properties": {"electron barrier": {"bar": "missed, with an error in a change of substrate of 0.63 eV, against a bar of 0.40 and 1.31 for predicting no change", "least_change_taken_as_resolved": "0.65 eV"}, "hole barrier": {"bar": "missed, with an error in a change of substrate of 0.80 eV, against a bar of 0.40 and 1.71 for predicting no change", "least_change_taken_as_resolved": "0.8 eV"}}, "failed": {"a barrier's change between two metals on one substrate": "an error of 0.44 eV, against a bar of 0.40 and 0.38 for predicting no change", "work of separation": "an error in a change of 1.04 J/m², against a bar of 0.45 and 0.54 for predicting no change"}}, "known_limit": "Against measurements of liquid metals on crystals with a gap, this method's works of separation did worse than predicting no change. They are those of ideal, clean faces, and can be many times the measured ones, above all on diamond, SiC and nitrides.", "warnings": ["Nothing tests how far the two crystals would react in time, or whether this interface could be grown. Other faces, endings or oxygen contents can give very different values."], "caution": "Some of these results are doubtful; see the notes after them.", "substrate": {"formula": "SrMg2Bi2", "space_group": "P-3m1", "lattice_lengths_A": [4.796, 4.796, 7.939], "face": "(0001)", "cells_in_the_ending": 1, "outer_planes_before_relaxing": "Mg, Bi at 1.0 Å, Sr at 3.0 Å", "on_the_relaxed_bare_face": "each element's outermost atom lies at a depth of 0.0 Å for Mg, 0.6 Å for Bi and 2.7 Å for Sr", "hse06_gap_eV": 0.48, "r2scan_rvv10_gap_without_spin_orbit_coupling_eV": 1.13, "spin_orbit_coupling_included": true, "bare_ionisation_energy_eV": 3.39, "bare_electron_affinity_eV": 2.91}, "film": {"formula": "NbAs", "space_group": "I4_1md", "lattice_lengths_A": [3.454, 3.454, 11.718], "face": "(001)", "cells_in_the_ending": 1, "outer_planes_before_relaxing": "Nb, As at 1.0 Å, Nb at 2.9 Å", "on_the_relaxed_bare_face": "each element's outermost atom lies at a depth of 0.0 Å for As and 1.0 Å for Nb", "note": "The lattice lengths are the unstrained crystal's, and the bare levels the strained film's.", "bare_work_function_eV": 4.48}, "fit": "5 cells of NbAs(001) on 3 of SrMg₂Bi₂(0001), with [1-10] along [11-20], in 59.8 Å² and 85 atoms; the film is strained by +2.1% and −1.8% in the plane and +0.1% along its normal", "values": {"electron_barrier_eV": null, "hole_barrier_eV": null, "work_of_separation_J_per_m2": 0.61, "shortest_distance_across_A": 2.71, "interface_dipole_eV": null}, "standard_errors": {"electron_barrier_eV": null, "hole_barrier_eV": null, "interface_dipole_eV": null}, "definitions": {"electron_barrier_eV": "The substrate's conduction edge less the Fermi level.", "hole_barrier_eV": "The Fermi level less the substrate's valence edge.", "work_of_separation_J_per_m2": "The energy to part the interface into two relaxed slabs, with the film still strained.", "shortest_distance_across_A": "The shortest distance between an atom of the substrate and one of the film.", "interface_dipole_eV": "How far joining raises the film's levels against the substrate's, from where a common vacuum level puts them.", "standard_errors": "Rough allowances for a field in a slab, charge in r²SCAN's bands or a semimetal's gap on the k-mesh. They aren't statistical, and leave out the method's own error."}, "search": ["the learned potential PET-MAD, with D3's dispersion, relaxed 32 placings, and has a work of separation of 2.07 J/m² for the first joined cell, against its own bare slabs", "SrMg₂Bi₂ ends, before relaxing and in one cell of its face, in Mg, Bi at 1.0 Å, Sr at 3.0 Å", "NbAs ends, before relaxing and in one cell of its face, in Nb, As at 1.0 Å, Nb at 2.9 Å"], "other_endings": [], "bonding": "shortest distance across 2.71 Å (As–Mg, the film's atom first); contacts within 1.17 times their covalent radii and 0.7 Å of both atoms' shortest: As–Mg 3.3 per nm² at 2.71–2.72 Å, Nb–Mg 1.7 per nm² at 3.35 Å", "structure": {"cell_A": [[4.796, 0.0, 0.0], [-2.398, 12.46, 0.0], [0.0, 0.0, 48.0]], "symbols": "Mg Bi Sr Bi Mg Mg Bi Sr Bi Mg Mg Bi Sr Bi Mg Mg Bi Sr Bi Mg Mg Bi Sr Bi Mg Mg Bi Sr Bi Mg Mg Bi Sr Bi Mg Mg Bi Sr Bi Mg Mg Bi Sr Bi Mg As Nb As Nb As Nb As Nb As Nb As Nb As Nb As Nb As Nb As Nb As Nb As Nb As Nb As Nb As Nb As Nb As Nb As Nb As Nb As Nb", "substrate_atoms": 45, "positions_from_the_learned_potential_A": [[2.4, 1.39, 7.18], [-0.0, 2.77, 7.75], [0.0, 0.0, 9.88], [2.4, 1.38, 11.91], [-0.0, 2.77, 12.87], [2.4, 1.38, 14.86], [-0.0, 2.77, 15.82], [0.0, 0.0, 17.83], [2.4, 1.38, 19.85], [-0.0, 2.77, 20.81], [2.4, 1.38, 22.8], [-0.0, 2.77, 23.76], [2.4, 12.46, 25.77], [2.4, 1.38, 27.92], [-0.0, 2.77, 28.51], [-0.0, 5.54, 7.18], [2.4, 6.92, 7.75], [2.4, 4.16, 9.88], [0.0, 5.54, 11.91], [2.4, 6.92, 12.87], [0.0, 5.54, 14.86], [2.4, 6.92, 15.82], [2.4, 4.15, 17.83], [0.0, 5.54, 19.85], [2.4, 6.92, 20.81], [0.0, 5.54, 22.8], [2.4, 6.92, 23.76], [2.4, 4.15, 25.77], [-0.0, 5.54, 27.92], [2.4, 6.92, 28.51], [2.4, 9.69, 7.18], [-0.0, 11.08, 7.75], [0.0, 8.31, 9.88], [2.4, 9.69, 11.91], [0.0, 11.08, 12.87], [2.4, 9.69, 14.86], [0.0, 11.08, 15.82], [0.0, 8.31, 17.83], [2.4, 9.69, 19.85], [0.0, 11.08, 20.81], [2.4, 9.69, 22.8], [0.0, 11.08, 23.76], [-0.0, 8.31, 25.77], [2.4, 9.69, 27.92], [-0.0, 11.07, 28.51], [2.38, 4.42, 40.82], [-0.02, 4.42, 39.89], [1.18, 3.17, 37.9], [1.18, 5.67, 36.92], [-0.02, 4.42, 34.99], [2.38, 4.42, 34.03], [-0.02, 6.91, 31.23], [2.38, 11.9, 32.24], [2.38, 9.4, 40.82], [-0.02, 9.4, 39.89], [1.18, 8.16, 37.9], [1.18, 10.65, 36.92], [-0.02, 9.4, 34.99], [2.38, 9.4, 34.03], [-0.02, 1.93, 31.23], [2.38, 6.91, 32.24], [-0.02, 6.91, 40.82], [2.38, 6.91, 39.89], [3.58, 5.66, 37.9], [-1.22, 8.16, 36.92], [2.38, 6.91, 34.99], [-0.02, 6.91, 34.03], [2.38, 4.42, 31.23], [-0.02, 9.4, 32.24], [-0.02, 1.92, 40.82], [2.38, 1.93, 39.89], [3.58, 0.68, 37.9], [3.58, 3.17, 36.92], [2.38, 1.93, 34.99], [-0.02, 1.93, 34.03], [2.38, 9.4, 31.23], [-0.02, 4.42, 32.24], [-0.02, 11.89, 40.82], [2.38, 11.89, 39.89], [-1.22, 10.65, 37.9], [1.18, 0.68, 36.92], [2.38, 11.9, 34.99], [-0.02, 11.9, 34.03], [-0.02, 11.9, 31.23], [2.38, 1.93, 32.24]], "relaxed_positions_A": [[2.4, 1.39, 7.18], [-0.0, 2.77, 7.75], [0.0, 0.0, 9.88], [2.4, 1.38, 11.91], [0.0, 2.77, 12.87], [2.4, 1.38, 14.86], [0.0, 2.77, 15.82], [0.0, 0.0, 17.83], [2.4, 1.38, 19.85], [0.0, 2.77, 20.81], [2.4, 1.38, 22.8], [0.0, 2.77, 23.76], [2.4, 12.47, 25.78], [2.4, 1.41, 27.83], [-0.0, 2.75, 28.65], [-0.0, 5.54, 7.18], [2.4, 6.92, 7.75], [2.4, 4.16, 9.88], [0.0, 5.54, 11.91], [2.4, 6.92, 12.87], [0.0, 5.54, 14.86], [2.4, 6.92, 15.82], [2.4, 4.15, 17.83], [0.0, 5.54, 19.85], [2.4, 6.92, 20.81], [0.0, 5.54, 22.8], [2.4, 6.92, 23.76], [2.39, 4.16, 25.79], [-0.01, 5.51, 27.89], [2.39, 6.89, 28.86], [2.4, 9.69, 7.18], [-0.0, 11.08, 7.75], [0.0, 8.31, 9.88], [2.4, 9.69, 11.91], [0.0, 11.08, 12.87], [2.4, 9.69, 14.86], [0.0, 11.08, 15.82], [0.0, 8.31, 17.83], [2.4, 9.69, 19.85], [0.0, 11.08, 20.81], [2.4, 9.69, 22.8], [0.0, 11.08, 23.76], [-0.0, 8.28, 25.79], [2.4, 9.65, 27.82], [0.0, 11.08, 28.59], [2.38, 4.43, 40.78], [-0.02, 4.43, 39.86], [1.18, 3.19, 37.86], [1.18, 5.68, 36.89], [-0.01, 4.43, 34.94], [2.38, 4.42, 33.98], [-0.01, 6.96, 31.14], [2.38, 11.88, 32.22], [2.38, 9.41, 40.78], [-0.02, 9.41, 39.86], [1.18, 8.17, 37.86], [1.18, 10.66, 36.89], [-0.01, 9.42, 34.97], [2.38, 9.42, 34.03], [-0.02, 1.91, 31.22], [2.39, 6.95, 32.22], [-0.02, 6.92, 40.78], [2.38, 6.92, 39.86], [3.58, 5.68, 37.86], [-1.21, 8.17, 36.89], [2.39, 6.91, 34.95], [-0.01, 6.92, 33.99], [2.39, 4.48, 31.17], [-0.01, 9.39, 32.24], [-0.02, 1.94, 40.78], [2.38, 1.94, 39.86], [3.58, 0.69, 37.86], [3.58, 3.19, 36.89], [2.38, 1.94, 34.95], [-0.01, 1.95, 33.99], [2.39, 9.41, 31.21], [-0.01, 4.46, 32.16], [-0.02, 11.91, 40.78], [2.38, 11.91, 39.86], [-1.21, 10.66, 37.86], [1.18, 0.7, 36.89], [2.38, 11.92, 34.96], [-0.02, 11.92, 34.0], [-0.02, 11.88, 31.19], [2.38, 1.95, 32.17]], "largest_force_eV_per_A": 0.06}, "notes_on_the_results": {"warnings": ["The Fermi level has reached r²SCAN's own valence band, whose carriers hold it back, so the barriers are less sure. The edges are read just behind the relaxed atoms.", "The joined cell has rearranged, moving an atom of Nb in NbAs by 2.1 Å, and another search could end elsewhere.", "Alone, the slab of NbAs has rearranged, moving an atom of Nb by 2.1 Å, much as in the joined cell. Its bare levels are that slab's, and the work is measured against it.", "The new slab is one more start, and not a search of the face's reconstructions, and the second joined cell is one more placing. A lower joined cell would have a higher work, and could have another line-up and dipole. The comparison with measurements had each search's own bare slabs and joined cell, so it doesn't test a work that is found this way.", "The comparison with measurements had no search of the whole zone, and took every spin–orbit shift from r²SCAN, so it doesn't test how the edges of SrMg₂Bi₂ are found here."], "why_null": "Values of electron_barrier_eV, hole_barrier_eV and interface_dipole_eV that aren't known to be sound are left out."}, "run_times": ["structure search with the learned potential PET-MAD and D3 (85 atoms): 93 s on 16 vCPUs (AMD EPYC).", "r²SCAN+rVV10 potentials and edges of a bulk crystal in our DFT code (5 atoms): 5 s on 16 vCPUs (AMD EPYC).", "HSE06 band edges of a bulk crystal in our DFT code (5 atoms): 10 s on 16 vCPUs (AMD EPYC).", "r²SCAN+rVV10 relaxation of a slab in our DFT code, 3 runs (40 to 85 atoms): 57 to 707 s each on 16 vCPUs (AMD EPYC, Intel Xeon).", "r²SCAN+rVV10 single point of a slab in our DFT code, 3 runs (40 to 85 atoms): 49 to 315 s each on 16 vCPUs (AMD EPYC).", "r²SCAN+rVV10 single point of a slab in our DFT code, 2 runs (85 atoms): 125 to 230 s each on 16 vCPUs (AMD EPYC, Intel Xeon).", "r²SCAN+rVV10 single point of a slab in our DFT code, 3 runs (40 to 45 atoms): 69 to 116 s each on 8 vCPUs (AMD EPYC).", "potentials and band edges of a bulk crystal in our DFT code, in r²SCAN+rVV10 (5 atoms): 4 s on 16 vCPUs (Intel Xeon).", "r²SCAN+rVV10 relaxation of a slab in our DFT code (40 atoms): 101 s on 8 vCPUs (AMD EPYC).", "search of a film's placings with the learned potential PET-MAD and D3 (85 atoms): 55 s on 16 vCPUs (AMD EPYC).", "r²SCAN+rVV10 relaxation of a slab in our DFT code (85 atoms): 343 s on 16 vCPUs (Intel Xeon).", "HSE06 band edges of SrMg₂Bi₂, at listed points and over the zone, in our DFT code (5 atoms): 22 s on 16 vCPUs (Intel Xeon).", "HSE06 band edges of SrMg₂Bi₂ over the zone, without and with spin–orbit coupling, each started from r²SCAN, in our DFT code (5 atoms): 219 s on 16 vCPUs (Intel Xeon)."]}